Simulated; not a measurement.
{"material": "P6₃mc MoN(10-10) on I-43m Li₃NbO₄(100)", "family": "metals on semiconductors and insulators", "design": {"substrate": "Li3NbO4", "film": "MoN", "fit": 1}, "method": "One abrupt interface between two stoichiometric slabs in vacuum, at 0 K, with the film strained to the substrate. Indices are on the axes of each space group's standard setting. Each crystal was relaxed beforehand in r²SCAN+rVV10 in VASP. The learned potential PET-MAD ranked its faces and endings, and with D3 chose the arrangement, and but for magnetic metals and some other magnets set the film's thinning and inner displacements and each slab's far face, which DFT holds as they are. r²SCAN+rVV10 in our DFT code (PAW, 480 eV, dipole correction) relaxed up to 6 Å on each side of the interface, and the same atoms of each slab alone, for up to three pairs of endings. The values are those of the pair with the highest work of separation less the cost of its two cuts, which is the potential's less what the bare slabs gain in DFT. Band edges are those of the unstrained bulk crystals in HSE06, plus any spin–orbit shift from r²SCAN in VASP, lined up by the atoms' potentials in each slab's middle, and followed to the interface along any field there.", "check_against_measurements": {"summary": "The barriers were compared with published measurements on 249 pairs, whatever face was measured and with a pair's two barriers related by its measured gap, and were 0.45 eV off for electrons and 0.53 for holes (root mean square), with the largest misses on wide gaps. Their differences between two substrates under one metal beat predicting none, though for electrons only narrowly without the gaps of over 5 eV, but those between two metals on one substrate didn't: they were 0.44 eV off against 0.38, though 70% of those measured at 0.2 eV or more had the right sign. The works were compared with those of 62 pairs, mostly from liquid drops on ceramics or glass and then raised by 28% (the median by which the solid metals' calculated surface energies exceed their liquids' measured surface tensions), and were 0.76 J/m² too high on average, most of all on nitrides, SiC and diamond, and their differences were worse than predicting none (1.04 against 0.54 J/m²). The dipole is unchecked. Where two metals' barriers were calculated to differ by 0.65 eV or more, the measured difference was typically a third of that, so a ranking of metals is the calculation's, and may not hold in real contacts. The 25 electron barriers that were calculated at 0.6 eV or less, with 1.5 eV or more for holes, were 0.5 eV too low on average. About a fifth of the library was added after this comparison: most of its magnets, ordered alloys and semimetals, every crystal of over 24 atoms, and those with Pr, Nd or a noble gas. Eleven electron barriers with those metals, seven of them Cr's, were then 0.77 eV off, or 0.43 without Cr on BN, which was 2.2 eV too low. Three more were stopped unfinished.", "properties": {"electron barrier": {"bar": "missed, with an error in a change of substrate of 0.63 eV, against a bar of 0.40 and 1.31 for predicting no change", "least_change_taken_as_resolved": "0.65 eV"}, "hole barrier": {"bar": "missed, with an error in a change of substrate of 0.80 eV, against a bar of 0.40 and 1.71 for predicting no change", "least_change_taken_as_resolved": "0.8 eV"}}, "failed": {"a barrier's change between two metals on one substrate": "an error of 0.44 eV, against a bar of 0.40 and 0.38 for predicting no change", "work of separation": "an error in a change of 1.04 J/m², against a bar of 0.45 and 0.54 for predicting no change"}}, "known_limit": "Against measurements of liquid metals on crystals with a gap, this method's works of separation did worse than predicting no change. They are those of ideal, clean faces, and can be many times the measured ones, above all on diamond, SiC and nitrides.", "warnings": ["Only those faces of Li₃NbO₄ that have small cells were tried, so it may have one of lower energy.", "Nothing tests whether the two crystals would react, or whether this interface could be grown. Other faces, endings or oxygen contents can give very different values."], "substrate": {"formula": "Li3NbO4", "space_group": "I-43m", "lattice_lengths_A": [8.359, 8.359, 8.359], "face": "(100)", "cells_in_the_ending": 1, "outer_planes_before_relaxing": "Li₆Nb₂O₈, Li₆Nb₂O₈ at 2.3 Å", "hse06_gap_eV": 5.48, "r2scan_rvv10_gap_without_spin_orbit_coupling_eV": 4.44, "spin_orbit_coupling_included": true, "bare_ionisation_energy_eV": 7.31, "bare_electron_affinity_eV": 1.83}, "film": {"formula": "MoN", "space_group": "P6_3mc", "lattice_lengths_A": [5.733, 5.733, 5.637], "face": "(10-10)", "cells_in_the_ending": 1, "outer_planes_before_relaxing": "N₂, Mo₄ at 0.8 Å, N₂ at 1.7 Å, N₂ at 2.5 Å", "note": "The lattice lengths are the unstrained crystal's, and the bare levels the strained film's.", "bare_work_function_eV": 4.2}, "fit": "2 cells of MoN(10-10) on 1 of Li₃NbO₄(100), with [1-21-3] along [001], in 69.9 Å² and 256 atoms; the film is strained by +4.9% and +3.1% in the plane and −2.6% along its normal", "values": {"electron_barrier_eV": 0.83, "hole_barrier_eV": 4.65, "work_of_separation_J_per_m2": 1.63, "shortest_distance_across_A": 1.91, "interface_dipole_eV": 1.54}, "standard_errors": {"electron_barrier_eV": 0.03, "hole_barrier_eV": 0.03, "interface_dipole_eV": 0.02}, "definitions": {"electron_barrier_eV": "The substrate's conduction edge less the Fermi level.", "hole_barrier_eV": "The Fermi level less the substrate's valence edge.", "work_of_separation_J_per_m2": "The energy to part the interface into two relaxed slabs, with the film still strained.", "shortest_distance_across_A": "The shortest distance between an atom of the substrate and one of the film.", "interface_dipole_eV": "How far joining raises the film's levels against the substrate's, from where a common vacuum level puts them.", "standard_errors": "Rough allowances for tied endings, a field in a slab, charge in r²SCAN's bands or a semimetal's gap on the k-mesh. They aren't statistical, and leave out the method's own error."}, "search": ["the learned potential PET-MAD, with D3's dispersion, relaxed 32 placings of 2 pairs of endings, and has a work of separation of 1.80 J/m² for this one", "Li₃NbO₄ ends, before relaxing and in one cell of its face, in Li₆Nb₂O₈, Li₆Nb₂O₈ at 2.3 Å", "MoN ends, before relaxing and in one cell of its face, in N₂, Mo₄ at 0.8 Å, N₂ at 1.7 Å, N₂ at 2.5 Å"], "other_endings": ["in the same DFT with MoN ending in another arrangement of the same planes, which ranks 0.02 J/m² behind: electron barrier 0.89 eV, hole barrier 4.59 eV, dipole +1.49 eV and work of separation 1.63 J/m² (its joined cell's furthest atom, of N, moved 0.33 Å)", "another pair of endings ties with the first, in this ranking or in the potential's alone, so its values could have come first"], "bonding": "shortest distance across 1.91 Å (N–Li, the film's atom first); contacts within 1.17 times their covalent radii and 0.7 Å of both atoms' shortest: N–Li 2.9 per nm² at 1.91 Å, N–Nb 2.9 per nm² at 2.05 Å, Mo–O 10.0 per nm² at 2.41–2.57 Å", "structure": {"cell_A": [[8.359, 0.0, 0.0], [0.0, 8.359, 0.0], [0.0, 0.0, 48.0]], "symbols": "Li Li O O Li Li Li Li O O O O O O Nb Nb Nb Nb O O O O O O Li Li Li Li O O Li Li Li Li O O Li Li Li Li O O O O O O Nb Nb Nb Nb O O O O O O Li Li Li Li O O Li Li Li Li O O Li Li Li Li O O O O O O Nb Nb Nb Nb O O O O O O Li Li Li Li O O Li Li Li Li O O Li Li Li Li O O O O O O Nb Nb Nb Nb O O O O O O Li Li Li Li O O Li Li Li Li O O Li Li Li Li O O O O O O Nb Nb Nb Nb O O O O O O Li Li Li Li O O Li Li N N Mo Mo Mo Mo N N N N Mo Mo Mo Mo N N N N Mo Mo Mo Mo N N N N Mo Mo Mo Mo N N N N Mo Mo Mo Mo N N N N Mo Mo Mo Mo N N N N Mo Mo Mo Mo N N N N Mo Mo Mo Mo N N N N Mo Mo Mo Mo N N N N Mo Mo Mo Mo N N N N Mo Mo Mo Mo N N N N Mo Mo Mo Mo N N", "substrate_atoms": 160, "positions_from_the_learned_potential_A": [[7.3, 1.06, 7.16], [1.06, 7.3, 7.16], [3.27, 3.27, 7.05], [5.09, 5.08, 7.03], [7.44, 5.17, 7.13], [0.92, 3.19, 7.14], [5.17, 7.45, 7.13], [3.19, 0.91, 7.13], [1.2, 5.18, 7.1], [7.16, 3.18, 7.1], [5.18, 1.19, 7.1], [3.18, 7.16, 7.1], [7.32, 7.32, 7.28], [1.04, 1.03, 7.28], [5.29, 3.07, 7.37], [3.07, 5.29, 7.38], [1.19, 1.18, 9.13], [7.18, 7.17, 9.13], [3.14, 5.23, 9.22], [5.23, 3.13, 9.22], [3.05, 1.03, 9.29], [5.31, 7.33, 9.29], [7.32, 5.31, 9.29], [1.03, 3.05, 9.29], [5.06, 1.0, 9.31], [3.3, 7.36, 9.31], [7.36, 3.29, 9.31], [1.0, 5.06, 9.3], [7.41, 0.95, 9.35], [0.95, 7.4, 9.35], [3.16, 3.16, 9.47], [5.2, 5.2, 9.48], [3.16, 5.2, 11.24], [5.2, 3.16, 11.24], [7.41, 7.41, 11.28], [0.95, 0.95, 11.27], [3.29, 1.0, 11.33], [5.07, 7.36, 11.32], [1.0, 3.28, 11.32], [7.36, 5.07, 11.33], [5.32, 1.03, 11.35], [3.04, 7.33, 11.35], [1.03, 5.32, 11.35], [7.33, 3.04, 11.35], [3.15, 3.15, 11.45], [5.21, 5.21, 11.45], [1.18, 7.18, 11.49], [7.18, 1.18, 11.49], [5.36, 5.36, 13.32], [3.0, 3.0, 13.32], [7.33, 1.03, 13.36], [1.03, 7.33, 13.36], [7.22, 5.21, 13.46], [1.14, 3.15, 13.46], [3.15, 1.14, 13.46], [5.21, 7.22, 13.46], [0.89, 5.19, 13.48], [7.47, 3.17, 13.48], [3.17, 7.47, 13.48], [5.19, 0.89, 13.48], [3.23, 5.13, 13.54], [5.13, 3.23, 13.54], [7.35, 7.35, 13.61], [1.01, 1.01, 13.61], [7.35, 1.01, 15.38], [1.01, 7.35, 15.38], [3.23, 3.23, 15.45], [5.13, 5.13, 15.45], [7.47, 5.19, 15.51], [0.89, 3.17, 15.51], [5.19, 7.47, 15.51], [3.17, 0.89, 15.51], [1.14, 5.21, 15.53], [7.22, 3.15, 15.53], [5.21, 1.14, 15.53], [3.15, 7.22, 15.53], [7.33, 7.33, 15.63], [1.03, 1.03, 15.63], [5.36, 3.0, 15.67], [3.0, 5.36, 15.67], [1.18, 1.18, 17.5], [7.18, 7.18, 17.5], [3.15, 5.21, 17.54], [5.21, 3.15, 17.54], [3.04, 1.03, 17.64], [5.32, 7.33, 17.64], [7.33, 5.32, 17.64], [1.03, 3.04, 17.64], [5.07, 1.01, 17.66], [3.29, 7.35, 17.66], [7.35, 3.29, 17.66], [1.01, 5.07, 17.66], [7.41, 0.95, 17.72], [0.95, 7.41, 17.72], [3.17, 3.17, 17.79], [5.19, 5.19, 17.79], [3.17, 5.19, 19.56], [5.19, 3.17, 19.56], [7.41, 7.41, 19.63], [0.95, 0.95, 19.63], [3.29, 1.01, 19.69], [5.07, 7.35, 19.69], [1.01, 3.29, 19.69], [7.35, 5.07, 19.69], [5.32, 1.03, 19.71], [3.04, 7.33, 19.71], [1.03, 5.32, 19.71], [7.33, 3.04, 19.71], [3.15, 3.15, 19.81], [5.21, 5.21, 19.81], [1.18, 7.18, 19.85], [7.18, 1.18, 19.85], [5.36, 5.36, 21.66], [3.0, 3.0, 21.66], [7.32, 1.04, 21.73], [1.03, 7.32, 21.73], [7.22, 5.2, 21.83], [1.14, 3.16, 21.83], [3.16, 1.14, 21.83], [5.2, 7.22, 21.83], [0.88, 5.2, 21.8], [7.47, 3.16, 21.81], [3.16, 7.48, 21.8], [5.2, 0.89, 21.8], [3.23, 5.13, 21.93], [5.13, 3.23, 21.94], [7.35, 7.36, 21.9], [1.0, 1.0, 21.9], [7.36, 1.0, 23.68], [0.99, 7.36, 23.66], [3.23, 3.23, 23.87], [5.13, 5.13, 23.87], [7.48, 5.18, 23.8], [0.87, 3.18, 23.8], [5.19, 7.49, 23.8], [3.16, 0.88, 23.81], [1.13, 5.21, 23.88], [7.23, 3.16, 23.88], [5.21, 1.13, 23.87], [3.15, 7.24, 23.87], [7.31, 7.34, 23.94], [1.05, 1.02, 23.94], [5.37, 2.99, 24.03], [2.99, 5.38, 24.01], [1.13, 1.16, 25.82], [7.22, 7.21, 25.82], [3.07, 5.32, 25.93], [5.29, 3.03, 25.95], [3.06, 0.97, 26.05], [5.29, 7.4, 26.05], [7.42, 5.32, 26.07], [0.93, 3.06, 26.06], [5.12, 0.99, 25.93], [3.23, 7.38, 25.93], [7.33, 3.25, 25.95], [1.02, 5.14, 25.94], [7.42, 0.98, 26.07], [0.94, 7.38, 26.1], [3.18, 3.18, 25.9], [5.15, 5.22, 25.9], [2.08, 6.37, 40.97], [0.09, 4.17, 40.96], [6.49, 4.19, 40.26], [4.25, 1.98, 40.23], [2.1, 4.4, 40.26], [4.07, 6.33, 40.23], [4.24, 4.19, 39.83], [2.1, 2.15, 39.84], [3.12, 7.37, 38.71], [1.1, 5.22, 38.71], [3.25, 5.26, 38.03], [1.01, 3.1, 37.94], [7.35, 5.34, 38.03], [5.19, 3.1, 37.94], [5.29, 5.22, 37.21], [3.12, 3.2, 37.21], [4.13, 0.09, 36.34], [2.18, 6.22, 36.34], [4.3, 2.23, 35.56], [6.2, 4.08, 35.54], [4.33, 6.39, 35.56], [2.0, 4.11, 35.54], [6.39, 6.22, 34.78], [4.13, 4.29, 34.78], [1.01, 5.29, 33.91], [3.18, 7.31, 33.91], [1.16, 3.2, 33.23], [3.05, 5.2, 33.05], [1.09, 7.42, 33.24], [3.12, 0.98, 33.04], [3.2, 3.12, 32.36], [5.19, 5.3, 32.36], [2.04, 6.35, 31.47], [0.08, 4.14, 31.48], [6.37, 4.27, 30.71], [4.16, 2.02, 30.68], [2.18, 4.3, 30.7], [4.1, 6.25, 30.68], [4.25, 4.15, 30.0], [2.07, 2.17, 30.02], [3.1, 7.36, 28.89], [1.08, 5.2, 28.91], [3.27, 5.2, 28.41], [1.07, 3.03, 28.41], [7.29, 5.35, 28.45], [5.07, 3.18, 28.35], [5.28, 5.17, 27.79], [3.07, 3.21, 27.79], [6.26, 2.19, 40.97], [4.27, 8.35, 40.96], [2.31, 0.01, 40.26], [0.07, 6.16, 40.23], [6.28, 0.22, 40.26], [8.25, 2.15, 40.23], [0.06, 0.01, 39.83], [6.28, 6.33, 39.84], [7.3, 3.19, 38.71], [5.28, 1.04, 38.71], [7.43, 1.08, 38.03], [5.19, 7.28, 37.94], [3.17, 1.16, 38.03], [1.01, 7.28, 37.94], [1.11, 1.04, 37.21], [7.3, 7.38, 37.21], [8.31, 4.27, 36.34], [6.36, 2.04, 36.34], [0.12, 6.41, 35.56], [2.02, 8.26, 35.54], [0.15, 2.21, 35.56], [6.18, 8.29, 35.54], [2.21, 2.04, 34.78], [8.3, 0.11, 34.78], [5.19, 1.11, 33.91], [7.36, 3.13, 33.91], [5.34, 7.38, 33.23], [7.23, 1.02, 33.05], [5.27, 3.24, 33.24], [7.3, 5.16, 33.04], [7.37, 7.3, 32.36], [1.02, 1.12, 32.36], [6.22, 2.18, 31.47], [4.26, 8.32, 31.47], [2.2, 0.09, 30.71], [8.33, 6.19, 30.69], [6.35, 0.12, 30.71], [8.29, 2.08, 30.69], [0.07, 8.33, 30.02], [6.21, 6.34, 30.02], [7.29, 3.19, 28.9], [5.26, 1.03, 28.9], [7.44, 1.07, 28.48], [5.21, 7.16, 28.39], [3.14, 1.2, 28.44], [0.92, 7.31, 28.43], [1.11, 0.97, 27.89], [7.24, 7.41, 27.89]], "relaxed_positions_A": [[7.3, 1.06, 7.16], [1.06, 7.3, 7.16], [3.27, 3.27, 7.05], [5.09, 5.08, 7.03], [7.44, 5.17, 7.13], [0.92, 3.19, 7.14], [5.17, 7.45, 7.13], [3.19, 0.91, 7.13], [1.2, 5.18, 7.1], [7.16, 3.18, 7.1], [5.18, 1.19, 7.1], [3.18, 7.16, 7.1], [7.32, 7.32, 7.28], [1.04, 1.03, 7.28], [5.29, 3.07, 7.37], [3.07, 5.29, 7.38], [1.19, 1.18, 9.13], [7.18, 7.17, 9.13], [3.14, 5.23, 9.22], [5.23, 3.13, 9.22], [3.05, 1.03, 9.29], [5.31, 7.33, 9.29], [7.32, 5.31, 9.29], [1.03, 3.05, 9.29], [5.06, 1.0, 9.31], [3.3, 7.36, 9.31], [7.36, 3.29, 9.31], [1.0, 5.06, 9.3], [7.41, 0.95, 9.35], [0.95, 7.4, 9.35], [3.16, 3.16, 9.47], [5.2, 5.2, 9.48], [3.16, 5.2, 11.24], [5.2, 3.16, 11.24], [7.41, 7.41, 11.28], [0.95, 0.95, 11.27], [3.29, 1.0, 11.33], [5.07, 7.36, 11.32], [1.0, 3.28, 11.32], [7.36, 5.07, 11.33], [5.32, 1.03, 11.35], [3.04, 7.33, 11.35], [1.03, 5.32, 11.35], [7.33, 3.04, 11.35], [3.15, 3.15, 11.45], [5.21, 5.21, 11.45], [1.18, 7.18, 11.49], [7.18, 1.18, 11.49], [5.36, 5.36, 13.32], [3.0, 3.0, 13.32], [7.33, 1.03, 13.36], [1.03, 7.33, 13.36], [7.22, 5.21, 13.46], [1.14, 3.15, 13.46], [3.15, 1.14, 13.46], [5.21, 7.22, 13.46], [0.89, 5.19, 13.48], [7.47, 3.17, 13.48], [3.17, 7.47, 13.48], [5.19, 0.89, 13.48], [3.23, 5.13, 13.54], [5.13, 3.23, 13.54], [7.35, 7.35, 13.61], [1.01, 1.01, 13.61], [7.35, 1.01, 15.38], [1.01, 7.35, 15.38], [3.23, 3.23, 15.45], [5.13, 5.13, 15.45], [7.47, 5.19, 15.51], [0.89, 3.17, 15.51], [5.19, 7.47, 15.51], [3.17, 0.89, 15.51], [1.14, 5.21, 15.53], [7.22, 3.15, 15.53], [5.21, 1.14, 15.53], [3.15, 7.22, 15.53], [7.33, 7.33, 15.63], [1.03, 1.03, 15.63], [5.36, 3.0, 15.67], [3.0, 5.36, 15.67], [1.18, 1.18, 17.5], [7.18, 7.18, 17.5], [3.15, 5.21, 17.54], [5.21, 3.15, 17.54], [3.04, 1.03, 17.64], [5.32, 7.33, 17.64], [7.33, 5.32, 17.64], [1.03, 3.04, 17.64], [5.07, 1.01, 17.66], [3.29, 7.35, 17.66], [7.35, 3.29, 17.66], [1.01, 5.07, 17.66], [7.41, 0.95, 17.72], [0.95, 7.41, 17.72], [3.17, 3.17, 17.79], [5.19, 5.19, 17.79], [3.17, 5.19, 19.56], [5.19, 3.17, 19.56], [7.41, 7.41, 19.63], [0.95, 0.95, 19.63], [3.29, 1.01, 19.69], [5.07, 7.35, 19.69], [1.01, 3.29, 19.69], [7.35, 5.07, 19.69], [5.32, 1.03, 19.71], [3.04, 7.33, 19.71], [1.03, 5.32, 19.71], [7.33, 3.04, 19.71], [3.15, 3.15, 19.81], [5.21, 5.21, 19.81], [1.18, 7.18, 19.85], [7.18, 1.18, 19.85], [5.36, 5.36, 21.68], [3.0, 3.0, 21.68], [7.33, 1.04, 21.71], [1.03, 7.33, 21.71], [7.22, 5.21, 21.82], [1.14, 3.16, 21.82], [3.15, 1.14, 21.82], [5.2, 7.22, 21.82], [0.88, 5.19, 21.84], [7.47, 3.17, 21.84], [3.17, 7.48, 21.84], [5.19, 0.88, 21.84], [3.23, 5.13, 21.91], [5.13, 3.23, 21.91], [7.35, 7.35, 21.98], [1.01, 1.01, 21.98], [7.37, 0.99, 23.75], [0.98, 7.37, 23.75], [3.23, 3.23, 23.85], [5.13, 5.13, 23.85], [7.48, 5.21, 23.86], [0.88, 3.16, 23.85], [5.21, 7.48, 23.87], [3.15, 0.88, 23.87], [1.13, 5.2, 23.87], [7.23, 3.16, 23.87], [5.21, 1.13, 23.86], [3.15, 7.23, 23.86], [7.31, 7.33, 23.97], [1.05, 1.03, 23.97], [5.37, 2.99, 24.03], [2.99, 5.38, 24.03], [1.14, 1.16, 25.88], [7.21, 7.2, 25.88], [3.08, 5.31, 25.91], [5.29, 3.06, 25.92], [3.06, 0.98, 26.06], [5.29, 7.38, 26.05], [7.41, 5.3, 26.08], [0.95, 3.07, 26.09], [5.13, 0.99, 25.96], [3.22, 7.37, 25.96], [7.34, 3.24, 25.98], [1.01, 5.13, 25.98], [7.41, 0.98, 26.08], [0.95, 7.38, 26.09], [3.18, 3.17, 25.95], [5.18, 5.2, 25.95], [2.06, 6.34, 41.02], [0.07, 4.14, 41.02], [6.47, 4.16, 40.31], [4.23, 1.95, 40.29], [2.08, 4.37, 40.31], [4.05, 6.3, 40.29], [4.22, 4.16, 39.88], [2.08, 2.12, 39.89], [3.1, 7.34, 38.76], [1.08, 5.19, 38.76], [3.23, 5.23, 38.09], [0.99, 3.07, 38.0], [7.33, 5.31, 38.09], [5.17, 3.07, 37.99], [5.27, 5.19, 37.26], [3.1, 3.17, 37.27], [4.11, 0.06, 36.4], [2.16, 6.19, 36.4], [4.28, 2.2, 35.62], [6.18, 4.05, 35.6], [4.31, 6.36, 35.62], [1.98, 4.08, 35.6], [6.37, 6.19, 34.83], [4.11, 4.26, 34.83], [0.99, 5.26, 33.96], [3.16, 7.28, 33.97], [1.14, 3.17, 33.29], [3.03, 5.17, 33.1], [1.07, 7.39, 33.29], [3.1, 0.95, 33.09], [3.18, 3.1, 32.39], [5.18, 5.27, 32.39], [2.06, 6.33, 31.53], [0.07, 4.15, 31.52], [6.33, 4.2, 30.74], [4.19, 2.11, 30.72], [2.1, 4.26, 30.73], [4.17, 6.28, 30.73], [4.22, 4.19, 30.05], [2.1, 2.13, 30.06], [3.09, 7.36, 28.85], [1.08, 5.18, 28.84], [3.25, 5.2, 28.5], [1.1, 3.04, 28.49], [7.28, 5.31, 28.52], [5.09, 3.18, 28.48], [5.26, 5.19, 27.86], [3.12, 3.19, 27.86], [6.24, 2.16, 41.02], [4.25, 8.32, 41.02], [2.29, -0.02, 40.31], [0.05, 6.13, 40.29], [6.26, 0.19, 40.31], [8.23, 2.12, 40.29], [0.04, -0.02, 39.88], [6.26, 6.3, 39.89], [7.28, 3.17, 38.76], [5.26, 1.01, 38.76], [7.41, 1.05, 38.09], [5.17, 7.25, 38.0], [3.15, 1.13, 38.09], [0.99, 7.25, 37.99], [1.09, 1.01, 37.26], [7.28, 7.35, 37.27], [8.29, 4.24, 36.4], [6.34, 2.01, 36.4], [0.1, 6.38, 35.62], [2.0, 8.23, 35.6], [0.13, 2.18, 35.62], [6.16, 8.26, 35.6], [2.19, 2.01, 34.83], [8.29, 0.08, 34.83], [5.17, 1.08, 33.96], [7.34, 3.1, 33.97], [5.32, 7.35, 33.29], [7.21, 1.0, 33.1], [5.25, 3.21, 33.29], [7.28, 5.13, 33.09], [7.34, 7.28, 32.39], [1.0, 1.1, 32.39], [6.25, 2.16, 31.52], [4.26, 8.33, 31.52], [2.15, 0.03, 30.74], [8.35, 6.28, 30.74], [6.29, 0.08, 30.74], [8.37, 2.11, 30.73], [0.04, 8.36, 30.07], [6.26, 6.31, 30.06], [7.29, 3.17, 28.83], [5.26, 1.01, 28.84], [7.41, 1.04, 28.54], [5.22, 7.16, 28.5], [3.13, 1.17, 28.52], [0.93, 7.31, 28.53], [1.08, 0.99, 27.92], [7.27, 7.38, 27.92]], "largest_force_eV_per_A": 0.024}, "run_times": ["structure search with the learned potential PET-MAD and D3 (256 atoms): 417 s on 16 vCPUs (Intel Xeon).", "r²SCAN+rVV10 potentials and edges of a bulk crystal in our DFT code (32 atoms): 9 s on 16 vCPUs (AMD EPYC).", "HSE06 band edges of a bulk crystal in our DFT code (32 atoms): 17 s on 60 vCPUs (AMD EPYC).", "r²SCAN+rVV10 relaxation of a slab in our DFT code, 5 runs (96 to 256 atoms): 95 to 1,116 s each on 16 vCPUs (AMD EPYC, Intel Xeon).", "r²SCAN+rVV10 single point of a slab in our DFT code, 2 runs (256 atoms): 259 to 315 s each on 60 vCPUs (AMD EPYC).", "r²SCAN+rVV10 single point of a slab in our DFT code, 3 runs (96 to 160 atoms): 42 to 142 s each on 16 vCPUs (AMD EPYC)."]}